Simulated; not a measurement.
{"material": "Pm-3m PdCu₃(110) on Ia-3 In₂O₃(110)", "family": "metals on semiconductors and insulators", "design": {"substrate": "In2O3", "film": "PdCu3", "fit": 1}, "method": "One abrupt interface between two stoichiometric slabs in vacuum, at 0 K, with the film strained to the substrate. Indices are on the axes of each space group's standard setting. Each crystal was relaxed beforehand in r²SCAN+rVV10 in VASP. The learned potential PET-MAD ranked its faces and endings, and with D3 chose the arrangement, and but for magnetic metals and some other magnets set the film's thinning and inner displacements and each slab's far face, which DFT holds as they are. r²SCAN+rVV10 in our DFT code (PAW, 480 eV, dipole correction) relaxed up to 6 Å on each side of the interface, and the same atoms of each slab alone, for up to three pairs of endings. The values are those of the pair with the highest work of separation less the cost of its two cuts, which is the potential's less what the bare slabs gain in DFT. Band edges are those of the unstrained bulk crystals in HSE06, plus any spin–orbit shift from r²SCAN in VASP, lined up by the atoms' potentials in each slab's middle, and followed to the interface along any field there.", "check_against_measurements": {"summary": "The barriers were compared with published measurements on 249 pairs, whatever face was measured and with a pair's two barriers related by its measured gap, and were 0.45 eV off for electrons and 0.53 for holes (root mean square), with the largest misses on wide gaps. Their differences between two substrates under one metal beat predicting none, though for electrons only narrowly without the gaps of over 5 eV, but those between two metals on one substrate didn't: they were 0.44 eV off against 0.38, though 70% of those measured at 0.2 eV or more had the right sign. The works were compared with those of 62 pairs, mostly from liquid drops on ceramics or glass and then raised by 28% (the median by which the solid metals' calculated surface energies exceed their liquids' measured surface tensions), and were 0.76 J/m² too high on average, most of all on nitrides, SiC and diamond, and their differences were worse than predicting none (1.04 against 0.54 J/m²). The dipole is unchecked. Where two metals' barriers were calculated to differ by 0.65 eV or more, the measured difference was typically a third of that, so a ranking of metals is the calculation's, and may not hold in real contacts. The 25 electron barriers that were calculated at 0.6 eV or less, with 1.5 eV or more for holes, were 0.5 eV too low on average. About a fifth of the library was added after this comparison: most of its magnets, ordered alloys and semimetals, every crystal of over 24 atoms, and those with Pr, Nd or a noble gas. Eleven electron barriers with those metals, seven of them Cr's, were then 0.77 eV off, or 0.43 without Cr on BN, which was 2.2 eV too low. Three more were stopped unfinished.", "properties": {"electron barrier": {"bar": "missed, with an error in a change of substrate of 0.63 eV, against a bar of 0.40 and 1.31 for predicting no change", "least_change_taken_as_resolved": "0.65 eV"}, "hole barrier": {"bar": "missed, with an error in a change of substrate of 0.80 eV, against a bar of 0.40 and 1.71 for predicting no change", "least_change_taken_as_resolved": "0.8 eV"}}, "failed": {"a barrier's change between two metals on one substrate": "an error of 0.44 eV, against a bar of 0.40 and 0.38 for predicting no change", "work of separation": "an error in a change of 1.04 J/m², against a bar of 0.45 and 0.54 for predicting no change"}}, "known_limit": "Against measurements of liquid metals on crystals with a gap, this method's works of separation did worse than predicting no change. They are those of ideal, clean faces, and can be many times the measured ones, above all on diamond, SiC and nitrides.", "warnings": ["Only those faces of In₂O₃ that have small cells were tried, so it may have one of lower energy.", "Nothing tests how far the two crystals would react in time, or whether this interface could be grown. Other faces, endings or oxygen contents can give very different values."], "caution": "Some of these results are doubtful; see the notes after them.", "substrate": {"formula": "In2O3", "space_group": "Ia-3", "lattice_lengths_A": [10.15, 10.15, 10.15], "face": "(110)", "cells_in_the_ending": 1, "outer_planes_before_relaxing": "In₃O₃, InO₃ at 0.4 Å, InO₃ at 1.8 Å, In₃O₂ at 2.1 Å", "on_the_relaxed_bare_face": "each element's outermost atom lies at a depth of 0.0 Å for O and 0.2 Å for In", "hse06_gap_eV": 2.6, "r2scan_rvv10_gap_without_spin_orbit_coupling_eV": 1.61, "spin_orbit_coupling_included": true, "bare_ionisation_energy_eV": 7.11, "bare_electron_affinity_eV": 4.51}, "film": {"formula": "PdCu3", "space_group": "Pm-3m", "lattice_lengths_A": [3.665, 3.665, 3.665], "face": "(110)", "cells_in_the_ending": 1, "outer_planes_before_relaxing": "PdCu, Cu₂ at 1.3 Å, PdCu at 2.6 Å", "on_the_relaxed_bare_face": "each element's outermost atom lies at a depth of 0.0 Å for Pd and 0.1 Å for Cu", "note": "The lattice lengths are the unstrained crystal's, and the bare levels the strained film's.", "bare_work_function_eV": 4.37}, "fit": "4 cells of PdCu₃(110) on 1 of In₂O₃(110), with [1-1-2] along [1-1-1], in 72.9 Å² and 200 atoms; the film is strained by −2.1% and −2.1% in the plane and +2.2% along its normal", "values": {"electron_barrier_eV": 0.0, "hole_barrier_eV": 2.6, "work_of_separation_J_per_m2": 2.01, "shortest_distance_across_A": 1.9, "interface_dipole_eV": -0.14}, "standard_errors": {"work_of_separation_J_per_m2": 0.02, "electron_barrier_eV": 0.21, "hole_barrier_eV": 0.21, "interface_dipole_eV": 0.25, "shortest_distance_across_A": 0.01}, "definitions": {"electron_barrier_eV": "The substrate's conduction edge less the Fermi level.", "hole_barrier_eV": "The Fermi level less the substrate's valence edge.", "work_of_separation_J_per_m2": "The energy to part the interface into two relaxed slabs, with the film still strained.", "shortest_distance_across_A": "The shortest distance between an atom of the substrate and one of the film.", "interface_dipole_eV": "How far joining raises the film's levels against the substrate's, from where a common vacuum level puts them.", "standard_errors": "Rough allowances for tied endings, a field in a slab, charge in r²SCAN's bands or a semimetal's gap on the k-mesh. They aren't statistical, and leave out the method's own error."}, "search": ["the learned potential PET-MAD, with D3's dispersion, relaxed 32 placings of 4 pairs of endings, and has a work of separation of 2.17 J/m² for this one", "In₂O₃ ends, before relaxing and in one cell of its face, in In₃O₃, InO₃ at 0.4 Å, InO₃ at 1.8 Å, In₃O₂ at 2.1 Å", "PdCu₃ ends, before relaxing and in one cell of its face, in PdCu, Cu₂ at 1.3 Å, PdCu at 2.6 Å"], "other_endings": ["in the same DFT with In₂O₃ ending in InO₃, In₃O₂ at 0.4 Å, O at 0.6 Å, In₃O₃ at 2.0 Å and PdCu₃ ending in Cu₂, PdCu at 1.3 Å, Cu₂ at 2.6 Å, which ranks 0.00 J/m² behind: electron barrier −0.14 eV, hole barrier 2.74 eV, dipole +0.17 eV and work of separation 2.00 J/m², with a bare ionisation energy of 7.14 eV for In₂O₃, a bare work function of 4.57 eV for PdCu₃ and Cu–O nearest across (its joined cell's furthest atom, of Cu, moved 0.36 Å; less sure, for charge in r²SCAN's own bands and a negative barrier)", "in the same DFT with PdCu₃ ending in Cu₂, PdCu at 1.3 Å, Cu₂ at 2.6 Å, which ranks 0.03 J/m² behind: electron barrier −0.07 eV, hole barrier 2.67 eV, dipole +0.13 eV and work of separation 1.97 J/m², with a bare work function of 4.57 eV for PdCu₃ and Cu–O nearest across (its joined cell's furthest atom, of Cu, moved 0.21 Å; less sure, for charge in r²SCAN's own bands and a negative barrier)", "another pair of endings ties with the first, in this ranking or in the potential's alone, so its values could have come first"], "bonding": "shortest distance across 1.90 Å (Cu–O, the film's atom first); contacts within 1.17 times their covalent radii and 0.7 Å of both atoms' shortest: Cu–O 5.5 per nm² at 1.90–2.02 Å, Pd–O 2.7 per nm² at 2.19–2.22 Å, Pd–In 8.2 per nm² at 2.69–3.18 Å, Cu–In 2.7 per nm² at 3.06–3.09 Å", "structure": {"cell_A": [[8.79, 0.0, 0.0], [-2.93, 8.288, 0.0], [0.0, 0.0, 48.0]], "symbols": "O O In O In In O In O O In O O O In In O O O In O O In O In In O In O O In O O O In In O O O In O O In O In In O In O O In O O O In In O O O In O O In O In In O In O O In O O O In In O O O In O O In O In In O In O O In O O O In In O O O In O O In O In In O In O O In O O O In In O O O In Cu Cu Pd Cu Cu Cu Pd Cu Cu Cu Pd Cu Cu Cu Pd Cu Cu Cu Pd Cu Cu Cu Pd Cu Cu Cu Pd Cu Cu Cu Pd Cu Cu Cu Pd Cu Cu Cu Pd Cu Cu Cu Pd Cu Cu Cu Pd Cu Cu Cu Pd Cu Cu Cu Pd Cu Cu Cu Pd Cu Cu Cu Pd Cu Cu Cu Pd Cu Cu Cu Pd Cu Cu Cu Pd Cu Cu Cu Pd Cu", "substrate_atoms": 120, "positions_from_the_learned_potential_A": [[5.24, 4.04, 7.22], [7.97, 2.08, 7.27], [1.26, 2.32, 7.51], [2.67, 6.65, 7.44], [1.46, 8.29, 7.63], [-1.46, 4.17, 7.64], [3.27, 1.74, 7.45], [4.65, 6.02, 7.8], [-2.01, 6.25, 7.75], [0.71, 4.32, 7.73], [4.57, 2.97, 8.96], [0.42, 7.23, 9.14], [0.98, 1.2, 9.24], [5.42, 0.96, 9.2], [7.53, 1.32, 9.29], [1.67, 5.47, 9.22], [4.9, 7.5, 9.44], [6.7, 3.36, 9.52], [3.73, 4.88, 9.45], [-1.68, 7.34, 9.54], [0.86, 4.14, 10.74], [3.62, 2.29, 10.8], [4.19, 0.14, 10.87], [6.53, 5.86, 11.04], [1.47, 2.06, 11.13], [4.38, 6.21, 11.1], [2.23, 6.55, 11.14], [-1.25, 4.0, 11.35], [8.11, 1.84, 11.37], [-0.83, 8.26, 11.42], [1.66, 5.04, 12.64], [5.01, 7.53, 12.72], [5.01, 0.75, 12.72], [3.89, 4.94, 12.78], [4.2, 2.83, 12.88], [-1.66, 6.97, 12.88], [6.29, 3.24, 12.98], [1.97, 2.9, 13.04], [-0.43, 5.16, 13.05], [7.13, 1.17, 13.12], [-0.69, 8.17, 14.35], [1.97, 6.18, 14.42], [4.2, 6.35, 14.44], [-0.43, 2.22, 14.61], [-1.47, 4.14, 14.68], [4.4, 0.0, 14.68], [6.29, 6.06, 14.74], [1.66, 1.93, 14.92], [3.89, 2.11, 14.94], [6.55, 0.11, 15.0], [-1.27, 7.11, 16.23], [6.29, 3.13, 16.31], [3.89, 5.39, 16.31], [-0.43, 5.05, 16.37], [1.66, 5.46, 16.47], [7.52, 1.31, 16.47], [1.97, 3.35, 16.57], [0.85, 7.53, 16.63], [0.85, 0.76, 16.63], [4.2, 3.25, 16.71], [3.78, 8.29, 17.94], [-2.24, 6.44, 18.01], [7.13, 4.28, 18.02], [3.62, 1.74, 18.2], [4.4, 6.22, 18.27], [1.47, 2.07, 18.27], [-0.69, 2.41, 18.33], [1.66, 8.15, 18.51], [2.24, 5.99, 18.52], [5.01, 4.15, 18.59], [7.52, 0.9, 19.82], [2.08, 3.39, 19.9], [-0.85, 4.9, 19.9], [0.96, 0.79, 19.96], [-1.66, 6.97, 20.06], [4.2, 2.83, 20.06], [0.43, 7.38, 20.16], [4.9, 7.04, 20.22], [5.43, 1.02, 20.22], [1.27, 5.32, 20.3], [5.17, 4.03, 21.53], [7.83, 2.04, 21.59], [1.27, 2.21, 21.61], [2.5, 6.37, 21.79], [4.4, 0.0, 21.85], [-1.47, 4.14, 21.85], [3.36, 1.92, 21.92], [4.59, 6.08, 22.09], [-1.97, 6.25, 22.11], [0.69, 4.26, 22.18], [4.6, 2.97, 23.37], [0.43, 7.27, 23.5], [0.96, 1.22, 23.48], [5.43, 0.9, 23.57], [7.51, 1.3, 23.61], [1.67, 5.46, 23.62], [4.9, 7.48, 23.77], [6.71, 3.4, 23.8], [3.78, 4.9, 23.83], [-1.66, 7.38, 23.87], [0.85, 4.15, 25.12], [3.59, 2.24, 25.11], [4.19, 0.12, 25.21], [6.56, 5.94, 25.44], [1.44, 2.06, 25.4], [4.39, 6.21, 25.46], [2.24, 6.58, 25.52], [-1.27, 4.05, 25.64], [8.12, 1.82, 25.66], [2.09, 0.02, 25.8], [1.65, 5.05, 26.94], [4.95, 7.47, 27.16], [4.96, 0.76, 27.19], [3.79, 4.86, 27.0], [4.16, 2.81, 27.09], [-1.66, 7.08, 27.26], [6.23, 3.2, 27.06], [1.97, 2.82, 27.37], [-0.41, 5.22, 27.36], [7.11, 1.16, 27.36], [4.15, 2.92, 40.78], [2.75, 0.92, 40.78], [0.52, 7.1, 39.62], [4.92, 0.88, 39.6], [2.72, 0.88, 38.26], [4.19, 2.96, 38.26], [4.92, 0.88, 36.95], [0.52, 7.1, 36.96], [4.18, 2.95, 35.66], [2.72, 0.88, 35.66], [0.52, 7.1, 34.34], [4.92, 0.88, 34.34], [2.73, 0.88, 33.05], [4.18, 2.95, 33.05], [4.92, 0.89, 31.71], [0.51, 7.1, 31.72], [4.18, 2.97, 30.43], [2.72, 0.85, 30.44], [0.52, 7.1, 29.06], [4.88, 0.85, 29.16], [7.08, 0.84, 40.78], [2.75, 7.14, 40.78], [3.45, 5.03, 39.62], [4.92, 7.1, 39.6], [2.72, 7.1, 38.26], [7.12, 0.89, 38.26], [4.92, 7.1, 36.95], [3.45, 5.03, 36.96], [7.11, 0.88, 35.66], [2.72, 7.1, 35.66], [3.45, 5.03, 34.34], [4.92, 7.1, 34.34], [2.72, 7.11, 33.05], [7.12, 0.88, 33.04], [4.91, 7.1, 31.71], [3.45, 5.03, 31.73], [7.13, 0.88, 30.4], [2.7, 7.1, 30.45], [3.43, 5.07, 29.15], [4.88, 7.09, 29.11], [1.22, 4.99, 40.78], [-0.18, 3.0, 40.78], [0.52, 0.88, 39.62], [1.98, 2.96, 39.6], [-0.21, 2.95, 38.26], [1.26, 5.03, 38.26], [1.99, 2.95, 36.95], [0.52, 0.88, 36.96], [1.25, 5.03, 35.66], [-0.21, 2.95, 35.66], [0.52, 0.88, 34.34], [1.99, 2.95, 34.34], [-0.21, 2.95, 33.06], [1.25, 5.03, 33.05], [1.99, 2.95, 31.75], [0.53, 0.86, 31.72], [1.27, 5.05, 30.47], [-0.22, 2.91, 30.48], [0.56, 0.87, 29.07], [1.95, 2.94, 29.25], [-1.71, 7.06, 40.78], [5.68, 5.07, 40.78], [6.38, 2.95, 39.62], [-0.95, 5.03, 39.6], [5.65, 5.02, 38.26], [-1.67, 7.1, 38.26], [-0.94, 5.03, 36.95], [6.38, 2.95, 36.96], [-1.68, 7.1, 35.66], [5.65, 5.03, 35.66], [6.38, 2.95, 34.34], [-0.94, 5.03, 34.34], [5.65, 5.04, 33.05], [-1.68, 7.1, 33.04], [-0.95, 5.02, 31.73], [6.37, 2.95, 31.74], [-1.68, 7.08, 30.37], [5.64, 5.04, 30.45], [6.39, 2.99, 29.21], [-0.88, 4.97, 29.21]], "relaxed_positions_A": [[5.24, 4.04, 7.22], [7.97, 2.08, 7.27], [1.26, 2.32, 7.51], [2.67, 6.65, 7.44], [1.46, 8.29, 7.63], [-1.46, 4.17, 7.64], [3.27, 1.74, 7.45], [4.65, 6.02, 7.8], [-2.01, 6.25, 7.75], [0.71, 4.32, 7.73], [4.57, 2.97, 8.96], [0.42, 7.23, 9.14], [0.98, 1.2, 9.24], [5.42, 0.96, 9.2], [7.53, 1.32, 9.29], [1.67, 5.47, 9.22], [4.9, 7.5, 9.44], [6.7, 3.36, 9.52], [3.73, 4.88, 9.45], [-1.68, 7.34, 9.54], [0.86, 4.14, 10.74], [3.62, 2.29, 10.8], [4.19, 0.14, 10.87], [6.53, 5.86, 11.04], [1.47, 2.06, 11.13], [4.38, 6.21, 11.1], [2.23, 6.55, 11.14], [-1.25, 4.0, 11.35], [8.11, 1.84, 11.37], [-0.83, 8.26, 11.42], [1.66, 5.04, 12.64], [5.01, 7.53, 12.72], [5.01, 0.75, 12.72], [3.89, 4.94, 12.78], [4.2, 2.83, 12.88], [-1.66, 6.97, 12.88], [6.29, 3.24, 12.98], [1.97, 2.9, 13.04], [-0.43, 5.16, 13.05], [7.13, 1.17, 13.12], [-0.69, 8.17, 14.35], [1.97, 6.18, 14.42], [4.2, 6.35, 14.44], [-0.43, 2.22, 14.61], [-1.47, 4.14, 14.68], [4.4, 0.0, 14.68], [6.29, 6.06, 14.74], [1.66, 1.93, 14.92], [3.89, 2.11, 14.94], [6.55, 0.11, 15.0], [-1.27, 7.11, 16.23], [6.29, 3.13, 16.31], [3.89, 5.39, 16.31], [-0.43, 5.05, 16.37], [1.66, 5.46, 16.47], [7.52, 1.31, 16.47], [1.97, 3.35, 16.57], [0.85, 7.53, 16.63], [0.85, 0.76, 16.63], [4.2, 3.25, 16.71], [3.78, 8.29, 17.94], [-2.24, 6.44, 18.01], [7.13, 4.28, 18.02], [3.62, 1.74, 18.2], [4.4, 6.22, 18.27], [1.47, 2.07, 18.27], [-0.69, 2.41, 18.33], [1.66, 8.15, 18.51], [2.24, 5.99, 18.52], [5.01, 4.15, 18.59], [7.52, 0.9, 19.82], [2.08, 3.39, 19.9], [-0.85, 4.9, 19.9], [0.96, 0.79, 19.96], [-1.66, 6.97, 20.06], [4.2, 2.83, 20.06], [0.43, 7.38, 20.16], [4.9, 7.04, 20.22], [5.43, 1.02, 20.22], [1.27, 5.32, 20.3], [5.17, 4.03, 21.53], [7.83, 2.04, 21.59], [1.27, 2.21, 21.61], [2.5, 6.37, 21.79], [4.4, 0.0, 21.85], [-1.47, 4.14, 21.85], [3.36, 1.92, 21.92], [4.59, 6.08, 22.09], [-1.97, 6.25, 22.11], [0.69, 4.26, 22.18], [4.6, 2.97, 23.39], [0.43, 7.27, 23.49], [0.95, 1.22, 23.47], [5.43, 0.9, 23.55], [7.51, 1.3, 23.62], [1.67, 5.46, 23.63], [4.9, 7.48, 23.76], [6.72, 3.4, 23.79], [3.79, 4.9, 23.81], [-1.67, 7.38, 23.89], [0.85, 4.14, 25.11], [3.59, 2.24, 25.11], [4.19, 0.12, 25.21], [6.56, 5.94, 25.43], [1.44, 2.05, 25.4], [4.4, 6.21, 25.46], [2.23, 6.57, 25.5], [-1.27, 4.05, 25.65], [8.11, 1.82, 25.66], [2.08, 0.02, 25.77], [1.65, 5.04, 26.94], [4.93, 7.46, 27.13], [4.95, 0.75, 27.18], [3.78, 4.85, 26.96], [4.15, 2.79, 27.11], [-1.66, 7.1, 27.29], [6.21, 3.2, 27.03], [1.96, 2.82, 27.37], [-0.4, 5.21, 27.34], [7.12, 1.15, 27.38], [4.15, 2.91, 40.85], [2.74, 0.92, 40.85], [0.52, 7.1, 39.69], [4.91, 0.88, 39.67], [2.71, 0.88, 38.33], [4.18, 2.96, 38.33], [4.91, 0.88, 37.02], [0.52, 7.1, 37.03], [4.18, 2.95, 35.73], [2.72, 0.88, 35.73], [0.52, 7.09, 34.41], [4.91, 0.88, 34.41], [2.73, 0.88, 33.1], [4.18, 2.95, 33.1], [4.92, 0.88, 31.75], [0.51, 7.1, 31.76], [4.17, 2.97, 30.46], [2.71, 0.85, 30.46], [0.53, 7.1, 29.09], [4.88, 0.85, 29.17], [7.08, 0.84, 40.85], [2.74, 7.14, 40.85], [3.45, 5.02, 39.69], [4.91, 7.1, 39.67], [2.71, 7.09, 38.33], [7.11, 0.88, 38.33], [4.91, 7.1, 37.02], [3.45, 5.02, 37.03], [7.11, 0.88, 35.73], [2.72, 7.09, 35.73], [3.45, 5.02, 34.41], [4.91, 7.09, 34.41], [2.72, 7.1, 33.09], [7.11, 0.87, 33.09], [4.91, 7.1, 31.74], [3.45, 5.03, 31.75], [7.13, 0.88, 30.43], [2.7, 7.09, 30.47], [3.43, 5.07, 29.15], [4.89, 7.11, 29.12], [1.22, 4.98, 40.85], [-0.19, 2.99, 40.85], [0.52, 0.88, 39.69], [1.98, 2.95, 39.67], [-0.22, 2.95, 38.33], [1.25, 5.03, 38.33], [1.98, 2.95, 37.02], [0.52, 0.88, 37.03], [1.25, 5.02, 35.73], [-0.21, 2.95, 35.73], [0.52, 0.88, 34.41], [1.98, 2.95, 34.41], [-0.21, 2.95, 33.1], [1.25, 5.02, 33.1], [1.99, 2.94, 31.78], [0.53, 0.86, 31.76], [1.27, 5.05, 30.5], [-0.22, 2.91, 30.51], [0.55, 0.88, 29.09], [1.95, 2.95, 29.26], [-1.71, 7.06, 40.85], [5.67, 5.06, 40.85], [6.38, 2.95, 39.69], [-0.95, 5.02, 39.67], [5.64, 5.02, 38.33], [-1.68, 7.1, 38.33], [-0.95, 5.02, 37.02], [6.38, 2.95, 37.03], [-1.68, 7.09, 35.73], [5.65, 5.02, 35.73], [6.38, 2.95, 34.41], [-0.95, 5.02, 34.41], [5.64, 5.03, 33.1], [-1.68, 7.09, 33.08], [-0.95, 5.02, 31.76], [6.37, 2.95, 31.77], [-1.68, 7.08, 30.38], [5.63, 5.04, 30.47], [6.39, 2.99, 29.21], [-0.87, 4.98, 29.21]], "largest_force_eV_per_A": 0.009}, "notes_on_the_results": {"warnings": ["The Fermi level has reached r²SCAN's own conduction band, whose carriers hold it back, so the barriers are less sure. The edges are read just behind the relaxed atoms."]}, "run_times": ["structure search with the learned potential PET-MAD and D3 (200 atoms): 446 s on 16 vCPUs (Intel Xeon).", "r²SCAN+rVV10 potentials and edges of a bulk crystal in our DFT code (40 atoms): 42 s on 16 vCPUs (Intel Xeon).", "HSE06 band edges of a bulk crystal in our DFT code (40 atoms): 15 s on 60 vCPUs (AMD EPYC).", "r²SCAN+rVV10 relaxation of a slab in our DFT code, 7 runs (80 to 200 atoms): 61 to 598 s each on 16 vCPUs (AMD EPYC, Intel Xeon).", "r²SCAN+rVV10 single point of a slab in our DFT code, 3 runs (200 atoms): 315 to 375 s each on 60 vCPUs (AMD EPYC).", "r²SCAN+rVV10 single point of a slab in our DFT code, 4 runs (80 to 120 atoms): 64 to 146 s each on 16 vCPUs (AMD EPYC, Intel Xeon)."]}